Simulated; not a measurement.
{"material": "F-43m BN(110) on Pbam PbZrO₃(100)", "family": "junctions of semiconductors and insulators", "design": {"substrate": "PbZrO3", "film": "BN F-43m", "fit": 1}, "method": "One abrupt interface between two stoichiometric slabs in vacuum, at 0 K, with the film strained to the substrate. Indices are on the axes of each space group's standard setting. Each crystal was relaxed beforehand in r²SCAN+rVV10 in VASP. The learned potential PET-MAD ranked its faces and endings, and with D3 chose the arrangement, and but for magnetic metals and some other magnets set the film's thinning and inner displacements and each slab's far face, which DFT holds as they are. r²SCAN+rVV10 in our DFT code (PAW, 480 eV, dipole correction) relaxed up to 6 Å on each side of the interface, and the same atoms of each slab alone, for up to three pairs of endings. The values are those of the pair with the highest work of separation less the cost of its two cuts, which is the potential's less what the bare slabs gain in DFT. Band edges are those of the unstrained bulk crystals in HSE06, plus any spin–orbit shift from r²SCAN in VASP, lined up by the atoms' potentials in each slab's middle, and followed to the interface along any field there.", "check_against_measurements": {"summary": "The valence offsets were compared with published measurements on 103 pairs, whatever face was measured, and the conduction offsets on 40, many of them derived from measured gaps. They were 0.91 and 0.93 eV off (root mean square). Half of the valence offsets were within 0.38 eV, but 19 missed by over 1 eV, and the worst by 3.9 eV. Sorted afterwards, those with a face that is said to be made neutral by a partly filled plane, or with a warning of a field, did no better than predicting no change, and those with a gap of over 6 eV were about 1.2 eV off. The work and the dipole are unchecked. About a fifth of the library was added after this comparison: most of its magnets, ordered alloys and semimetals, every crystal of over 24 atoms, and those with Pr, Nd or a noble gas.", "properties": {"valence offset": {"bar": "missed, with a mean error in a change of 0.92 eV, against a bar of 0.35 and 1.76 for predicting no change", "least_change_taken_as_resolved": "0.95 eV"}, "conduction offset": {"bar": "missed, with a mean error in a change of 0.70 eV, against a bar of 0.35 and 1.42 for predicting no change", "least_change_taken_as_resolved": "0.95 eV"}}}, "known_limit": "Our DFT code often warns that a k-mesh, which is shifted off Γ, lacks the crystal's symmetry. For 107 bulk crystals with that warning, the HSE06 gaps were within 0.1 eV of VASP's. Its effect on the slabs is untested.", "warnings": ["Only those faces of PbZrO₃ that have small cells were tried, so it may have one of lower energy.", "Nothing tests how far the two crystals would react in time, or whether this interface could be grown. Other faces, endings or oxygen contents can give very different values."], "caution": "Some of these results are doubtful; see the notes after them.", "substrate": {"formula": "PbZrO3", "space_group": "Pbam", "lattice_lengths_A": [5.88, 11.804, 8.193], "face": "(100)", "cells_in_the_ending": 1, "outer_planes_before_relaxing": "O₂, Pb₂Zr₂ at 0.4 Å, O₆ at 1.7 Å, O₂ at 1.9 Å (the cut goes through a plane of Pb₃Zr₄O₃, and leaves it partly filled, with Pb₂Zr₂O)", "on_the_relaxed_bare_face": "each element's outermost atom lies at a depth of 0.0 Å for O, 0.6 Å for Zr and 0.9 Å for Pb", "hse06_gap_eV": 3.53, "r2scan_rvv10_gap_without_spin_orbit_coupling_eV": 3.12, "spin_orbit_coupling_included": true, "bare_ionisation_energy_eV": 5.58, "bare_electron_affinity_eV": 2.04}, "film": {"formula": "BN", "space_group": "F-43m", "lattice_lengths_A": [3.611, 3.611, 3.611], "face": "(110)", "cells_in_the_ending": 1, "outer_planes_before_relaxing": "BN, BN at 1.3 Å, BN at 2.6 Å", "on_the_relaxed_bare_face": "each element's outermost atom lies at a depth of 0.0 Å for N and 0.2 Å for B", "note": "The lattice lengths are the unstrained crystal's, and the bare levels the strained film's.", "hse06_gap_eV": 5.79, "r2scan_rvv10_gap_without_spin_orbit_coupling_eV": 4.96, "spin_orbit_coupling_included": false, "bare_ionisation_energy_eV": 7.89, "bare_electron_affinity_eV": 2.09}, "fit": "11 cells of BN(110) on 1 of PbZrO₃(100), with [3-3-2] along [001], in 96.7 Å² and 382 atoms; the film is strained by −1.4% and −3.2% in the plane and +0.4% along its normal", "values": {"valence_offset_eV": -1.68, "conduction_offset_eV": 0.58, "work_of_separation_J_per_m2": 0.64, "shortest_distance_across_A": 1.42, "interface_dipole_eV": 0.63, "alignment": "straddling (type I), with the lower conduction edge in PbZrO₃ and the higher valence edge in PbZrO₃"}, "standard_errors": {"work_of_separation_J_per_m2": 0.01, "valence_offset_eV": 0.01, "conduction_offset_eV": 0.01, "interface_dipole_eV": 0.05}, "definitions": {"valence_offset_eV": "The film's valence edge less the substrate's.", "conduction_offset_eV": "The film's conduction edge less the substrate's.", "work_of_separation_J_per_m2": "The energy to part the interface into two relaxed slabs, with the film still strained.", "shortest_distance_across_A": "The shortest distance between an atom of the substrate and one of the film.", "interface_dipole_eV": "How far joining raises the film's levels against the substrate's, from where a common vacuum level puts them.", "standard_errors": "Rough allowances for tied endings, a field in a slab, charge in r²SCAN's bands or a semimetal's gap on the k-mesh. They aren't statistical, and leave out the method's own error."}, "search": ["the learned potential PET-MAD, with D3's dispersion, relaxed 32 placings of 2 pairs of endings, and has a work of separation of 0.75 J/m² for this one", "PbZrO₃ ends, before relaxing and in one cell of its face, in O₂, Pb₂Zr₂ at 0.4 Å, O₆ at 1.7 Å, O₂ at 1.9 Å (the cut goes through a plane of Pb₃Zr₄O₃, and leaves it partly filled, with Pb₂Zr₂O)", "BN ends, before relaxing and in one cell of its face, in BN, BN at 1.3 Å, BN at 2.6 Å"], "other_endings": ["in the same DFT with PbZrO₃ ending in PbO₂, PbZr₂ at 0.4 Å, O₆ at 1.7 Å, O₂ at 1.9 Å (the cut goes through a plane of Pb₂Zr₄O₂, and leaves it partly filled, with PbZr₂O₂), which ranks 0.01 J/m² behind: valence offset −1.66 eV, conduction offset +0.60 eV, dipole +0.74 eV and work of separation 0.62 J/m², with a bare ionisation energy of 5.50 eV for PbZrO₃ and B–O nearest across (its joined cell's furthest atom, of O, moved 0.70 Å)", "another pair of endings ties with the first, in this ranking or in the potential's alone, so its values could have come first"], "bonding": "shortest distance across 1.42 Å (B–O, the film's atom first); contacts within 1.17 times their covalent radii and 0.7 Å of both atoms' shortest: B–O 1.0 per nm² at 1.42 Å, N–Zr 1.0 per nm² at 2.47 Å, B–Zr 1.0 per nm² at 2.84 Å", "structure": {"cell_A": [[8.193, 0.0, 0.0], [0.0, 11.804, 0.0], [0.0, 0.0, 50.4]], "symbols": "O O Zr Zr Pb Pb O O O O O O O O O Pb Pb O Zr Zr Zr Zr O Pb Pb O O O O O O O O O O Pb Pb O Zr Zr Zr Zr O Pb Pb O O O O O O O O O O Pb Pb O Zr Zr Zr Zr O Pb Pb O O O O O O O O O O Pb Pb O Zr Zr Zr Zr O Pb Pb O O O O O O O O O O Pb Pb O Zr Zr Zr Zr O Pb Pb O O O O O O O O O O Pb Pb O Zr Zr Zr Zr O Pb Pb O O O O O O O O O Pb Pb Zr Zr O O B N B N B N B N B N B N B N B N B N B N B N B N B N B N B N B N B N B N B N B N B N B N B N B N B N B N B N B N B N B N B N B N B N B N B N B N B N B N B N B N B N B N B N B N B N B N B N B N B N B N B N B N B N B N B N B N B N B N B N B N B N B N B N B N B N B N B N B N B N B N B N B N B N B N B N B N B N B N B N B N B N B N B N B N B N B N B N B N B N B N B N B N B N B N B N B N B N B N B N B N B N B N B N B N B N B N B N B N B N B N B N B N B N B N B N B N B N B N B N B N B N", "substrate_atoms": 140, "positions_from_the_learned_potential_A": [[0.01, 1.43, 7.13], [4.1, 1.38, 7.19], [2.07, 1.3, 7.75], [6.13, 1.26, 7.73], [8.16, 4.05, 7.89], [4.18, 4.57, 7.95], [1.9, 2.95, 8.76], [6.3, 2.93, 8.71], [5.84, 5.67, 8.91], [2.52, 5.72, 8.93], [6.1, 11.78, 9.11], [2.06, 11.71, 9.02], [6.6, 8.8, 9.22], [1.73, 8.58, 9.44], [0.02, 4.57, 10.11], [3.66, 7.38, 10.08], [8.13, 7.49, 8.6], [4.12, 3.99, 10.33], [6.16, 10.19, 10.5], [1.99, 10.26, 10.52], [6.13, 4.52, 10.58], [2.07, 4.44, 10.55], [4.07, 9.98, 10.67], [8.17, 1.46, 10.83], [4.15, 1.39, 10.87], [8.19, 10.74, 10.94], [6.38, 2.8, 11.78], [1.81, 2.85, 11.83], [2.43, 0.03, 11.98], [5.75, 0.02, 12.0], [2.3, 5.98, 11.87], [5.98, 5.85, 12.04], [1.86, 9.05, 12.28], [6.35, 9.03, 12.24], [0.0, 1.11, 13.17], [4.1, 10.35, 13.18], [0.0, 10.28, 13.22], [4.1, 1.86, 13.31], [2.05, 7.37, 13.41], [6.14, 7.37, 13.41], [2.05, 1.47, 13.51], [6.14, 1.47, 13.51], [4.1, 7.76, 13.61], [0.0, 4.38, 13.7], [4.1, 4.45, 13.74], [0.0, 7.01, 13.76], [1.79, 3.09, 14.75], [6.41, 3.09, 14.75], [5.75, 5.9, 14.93], [2.44, 5.9, 14.93], [5.96, 0.0, 14.93], [2.23, 0.0, 14.93], [6.41, 8.72, 15.11], [1.79, 8.72, 15.11], [0.0, 4.79, 16.11], [4.1, 7.35, 16.12], [0.0, 7.42, 16.16], [4.1, 4.04, 16.25], [6.14, 10.34, 16.35], [2.05, 10.34, 16.35], [6.14, 4.43, 16.45], [2.05, 4.43, 16.45], [4.1, 9.95, 16.55], [0.0, 1.52, 16.64], [4.1, 1.45, 16.68], [0.0, 10.69, 16.7], [6.41, 2.82, 17.69], [1.79, 2.82, 17.69], [2.44, 0.0, 17.87], [5.75, 0.0, 17.87], [2.23, 5.9, 17.87], [5.96, 5.9, 17.87], [1.79, 8.99, 18.05], [6.41, 8.99, 18.05], [0.0, 1.11, 19.05], [4.1, 10.35, 19.06], [0.0, 10.28, 19.1], [4.1, 1.86, 19.19], [2.05, 7.37, 19.29], [6.14, 7.37, 19.29], [2.05, 1.47, 19.39], [6.14, 1.47, 19.39], [4.1, 7.76, 19.49], [0.0, 4.38, 19.58], [4.1, 4.45, 19.62], [0.0, 7.01, 19.64], [1.79, 3.09, 20.63], [6.41, 3.09, 20.63], [5.75, 5.9, 20.81], [2.44, 5.9, 20.81], [5.96, 0.0, 20.81], [2.23, 0.0, 20.81], [6.41, 8.72, 20.99], [1.79, 8.72, 20.99], [0.0, 4.79, 21.99], [4.1, 7.35, 22.0], [0.0, 7.42, 22.04], [4.1, 4.04, 22.13], [6.14, 10.34, 22.23], [2.05, 10.34, 22.23], [6.14, 4.43, 22.33], [2.05, 4.43, 22.33], [4.1, 9.95, 22.43], [0.03, 1.55, 22.61], [4.15, 1.46, 22.6], [8.19, 10.59, 22.54], [6.43, 2.8, 23.53], [1.74, 2.86, 23.59], [2.47, 0.02, 23.72], [5.74, 0.01, 23.75], [2.06, 5.91, 23.76], [6.07, 5.92, 23.72], [1.86, 9.0, 23.94], [6.25, 9.04, 23.98], [0.03, 1.21, 25.02], [4.14, 10.34, 24.89], [8.18, 10.11, 24.94], [4.11, 2.0, 24.94], [2.02, 7.33, 25.2], [6.13, 7.29, 25.13], [2.08, 1.45, 25.32], [6.2, 1.53, 25.33], [4.09, 7.47, 25.37], [0.31, 4.27, 25.75], [4.23, 4.07, 26.05], [8.14, 7.75, 25.49], [2.04, 3.04, 26.53], [6.17, 3.08, 26.51], [6.29, 6.23, 26.86], [1.52, 6.01, 26.73], [5.78, 0.06, 26.74], [2.47, 11.73, 26.63], [5.92, 8.95, 27.18], [2.16, 8.78, 26.92], [4.25, 7.5, 27.79], [8.11, 7.15, 27.82], [6.25, 10.63, 28.11], [2.03, 10.39, 27.93], [3.82, 9.97, 28.98], [0.03, 10.7, 28.02], [3.27, 3.15, 43.04], [2.44, 4.29, 43.27], [2.82, 5.13, 42.01], [4.31, 5.38, 41.99], [4.68, 6.2, 40.67], [2.45, 4.32, 40.69], [2.82, 5.12, 39.41], [4.31, 5.4, 39.41], [3.19, 2.98, 38.13], [2.45, 4.32, 38.13], [2.82, 5.12, 36.85], [4.31, 5.4, 36.85], [4.68, 6.2, 35.56], [2.45, 4.32, 35.56], [2.82, 5.12, 34.28], [4.31, 5.4, 34.28], [4.68, 6.19, 33.03], [2.45, 4.32, 33.01], [2.81, 5.12, 31.69], [4.3, 5.37, 31.72], [4.75, 6.34, 30.7], [2.44, 4.29, 30.41], [1.78, 11.73, 43.04], [0.95, 1.07, 43.27], [1.33, 1.91, 42.01], [2.82, 2.16, 41.99], [3.19, 2.98, 40.67], [0.96, 1.1, 40.69], [1.33, 1.9, 39.41], [2.82, 2.18, 39.41], [1.7, 11.56, 38.13], [0.96, 1.1, 38.13], [1.33, 1.9, 36.85], [2.82, 2.18, 36.85], [3.19, 2.98, 35.56], [0.96, 1.1, 35.56], [1.33, 1.9, 34.28], [2.82, 2.18, 34.28], [3.19, 2.97, 33.02], [0.97, 1.1, 33.01], [1.34, 1.92, 31.7], [2.82, 2.16, 31.7], [3.28, 3.15, 30.66], [0.95, 1.09, 30.43], [2.53, 7.44, 43.04], [1.7, 8.58, 43.27], [2.08, 9.42, 42.01], [3.56, 9.67, 41.99], [3.94, 10.49, 40.67], [1.71, 8.62, 40.69], [2.07, 9.42, 39.41], [3.57, 9.69, 39.41], [2.45, 7.27, 38.13], [1.71, 8.61, 38.13], [2.07, 9.42, 36.85], [3.57, 9.69, 36.85], [3.94, 10.49, 35.56], [1.71, 8.61, 35.56], [2.07, 9.42, 34.28], [3.57, 9.69, 34.28], [3.94, 10.48, 32.98], [1.7, 8.62, 32.99], [2.1, 9.43, 31.69], [3.58, 9.68, 31.68], [3.99, 10.56, 30.26], [1.68, 8.57, 30.38], [1.04, 4.22, 43.04], [0.21, 5.36, 43.27], [0.59, 6.2, 42.01], [2.07, 6.45, 41.99], [2.45, 7.27, 40.67], [0.22, 5.4, 40.69], [0.59, 6.2, 39.41], [2.08, 6.47, 39.41], [0.96, 4.05, 38.13], [0.22, 5.4, 38.13], [0.59, 6.2, 36.85], [2.08, 6.47, 36.85], [2.45, 7.27, 35.56], [0.22, 5.4, 35.56], [0.59, 6.2, 34.28], [2.08, 6.47, 34.28], [2.45, 7.28, 33.03], [0.22, 5.39, 33.0], [0.58, 6.18, 31.7], [2.06, 6.46, 31.7], [2.51, 7.43, 30.67], [0.19, 5.35, 30.4], [7.74, 1.0, 43.04], [6.91, 2.14, 43.27], [7.29, 2.98, 42.01], [0.58, 3.23, 41.99], [0.96, 4.05, 40.67], [6.92, 2.18, 40.69], [7.29, 2.98, 39.41], [0.59, 3.25, 39.41], [7.66, 0.83, 38.13], [6.92, 2.18, 38.13], [7.29, 2.98, 36.85], [0.59, 3.25, 36.85], [0.96, 4.05, 35.56], [6.92, 2.18, 35.56], [7.29, 2.98, 34.28], [0.59, 3.25, 34.28], [0.96, 4.05, 33.03], [6.92, 2.17, 33.0], [7.29, 2.98, 31.68], [0.58, 3.24, 31.7], [1.04, 4.21, 30.64], [6.9, 2.13, 30.4], [0.29, 8.51, 43.04], [7.66, 9.65, 43.27], [8.04, 10.49, 42.01], [1.33, 10.75, 41.99], [1.7, 11.56, 40.67], [7.67, 9.69, 40.69], [8.03, 10.49, 39.41], [1.34, 10.76, 39.41], [0.21, 8.34, 38.13], [7.67, 9.69, 38.13], [8.03, 10.49, 36.85], [1.34, 10.76, 36.85], [1.7, 11.56, 35.56], [7.67, 9.69, 35.56], [8.03, 10.49, 34.28], [1.34, 10.76, 34.28], [1.71, 11.56, 33.02], [7.67, 9.69, 33.01], [8.05, 10.5, 31.71], [1.33, 10.75, 31.7], [1.8, 11.76, 30.67], [7.64, 9.61, 30.46], [7.0, 5.29, 43.04], [6.17, 6.43, 43.27], [6.55, 7.27, 42.01], [8.03, 7.53, 41.99], [0.21, 8.35, 40.67], [6.18, 6.47, 40.69], [6.54, 7.27, 39.41], [8.04, 7.54, 39.41], [6.92, 5.12, 38.13], [6.18, 6.47, 38.13], [6.54, 7.27, 36.85], [8.04, 7.54, 36.85], [0.21, 8.34, 35.56], [6.18, 6.47, 35.56], [6.54, 7.27, 34.28], [8.04, 7.54, 34.28], [0.21, 8.35, 33.03], [6.17, 6.46, 33.01], [6.54, 7.26, 31.71], [8.03, 7.52, 31.7], [0.28, 8.48, 30.67], [6.15, 6.43, 30.42], [5.51, 2.07, 43.04], [4.68, 3.21, 43.27], [5.06, 4.05, 42.01], [6.54, 4.31, 41.99], [6.92, 5.13, 40.67], [4.69, 3.25, 40.69], [5.05, 4.05, 39.41], [6.55, 4.32, 39.41], [5.43, 1.9, 38.13], [4.69, 3.25, 38.13], [5.05, 4.05, 36.85], [6.55, 4.32, 36.85], [6.92, 5.12, 35.56], [4.69, 3.25, 35.56], [5.05, 4.05, 34.28], [6.55, 4.32, 34.28], [6.92, 5.12, 33.03], [4.69, 3.24, 33.01], [5.04, 4.04, 31.7], [6.54, 4.31, 31.7], [6.98, 5.28, 30.66], [4.67, 3.22, 30.42], [6.25, 9.59, 43.04], [5.42, 10.73, 43.27], [5.8, 11.57, 42.01], [7.29, 0.02, 41.99], [7.66, 0.83, 40.67], [5.43, 10.76, 40.69], [5.8, 11.56, 39.41], [7.29, 0.03, 39.41], [6.17, 9.42, 38.13], [5.43, 10.76, 38.13], [5.8, 11.56, 36.85], [7.29, 0.03, 36.85], [7.66, 0.83, 35.56], [5.43, 10.76, 35.56], [5.8, 11.56, 34.28], [7.29, 0.03, 34.28], [7.67, 0.84, 33.03], [5.44, 10.76, 32.99], [5.81, 11.57, 31.7], [7.3, 0.02, 31.71], [7.75, 1.01, 30.66], [5.5, 10.75, 30.41], [4.76, 6.37, 43.04], [3.93, 7.51, 43.27], [4.31, 8.35, 42.01], [5.8, 8.6, 41.99], [6.17, 9.42, 40.67], [3.94, 7.54, 40.69], [4.31, 8.34, 39.41], [5.8, 8.61, 39.41], [4.68, 6.2, 38.13], [3.94, 7.54, 38.13], [4.31, 8.34, 36.85], [5.8, 8.61, 36.85], [6.17, 9.42, 35.56], [3.94, 7.54, 35.56], [4.31, 8.34, 34.28], [5.8, 8.61, 34.28], [6.18, 9.42, 33.04], [3.94, 7.53, 33.01], [4.3, 8.36, 31.71], [5.79, 8.59, 31.72], [6.26, 9.56, 30.73], [3.92, 7.48, 30.45], [4.02, 10.66, 43.04], [3.19, 11.8, 43.27], [3.57, 0.83, 42.01], [5.05, 1.09, 41.99], [5.43, 1.91, 40.67], [3.2, 0.03, 40.69], [3.56, 0.83, 39.41], [5.06, 1.1, 39.41], [3.94, 10.49, 38.13], [3.2, 0.03, 38.13], [3.56, 0.83, 36.85], [5.06, 1.1, 36.85], [5.43, 1.9, 35.56], [3.2, 0.03, 35.56], [3.56, 0.83, 34.28], [5.06, 1.1, 34.28], [5.43, 1.9, 33.03], [3.2, 0.02, 32.99], [3.56, 0.81, 31.67], [5.05, 1.08, 31.69], [5.49, 2.07, 30.64], [3.19, 0.02, 30.42]], "relaxed_positions_A": [[0.01, 1.43, 7.13], [4.1, 1.38, 7.19], [2.07, 1.3, 7.75], [6.13, 1.26, 7.73], [8.16, 4.05, 7.89], [4.18, 4.57, 7.95], [1.9, 2.95, 8.76], [6.3, 2.93, 8.71], [5.84, 5.67, 8.91], [2.52, 5.72, 8.93], [6.1, 11.78, 9.11], [2.06, 11.71, 9.02], [6.6, 8.8, 9.22], [1.73, 8.58, 9.44], [0.02, 4.57, 10.11], [3.66, 7.38, 10.08], [8.13, 7.49, 8.6], [4.12, 3.99, 10.33], [6.16, 10.19, 10.5], [1.99, 10.26, 10.52], [6.13, 4.52, 10.58], [2.07, 4.44, 10.55], [4.07, 9.98, 10.67], [8.17, 1.46, 10.83], [4.15, 1.39, 10.87], [8.19, 10.74, 10.94], [6.38, 2.8, 11.78], [1.81, 2.85, 11.83], [2.43, 0.03, 11.98], [5.75, 0.02, 12.0], [2.3, 5.98, 11.87], [5.98, 5.85, 12.04], [1.86, 9.05, 12.28], [6.35, 9.03, 12.24], [0.0, 1.11, 13.17], [4.1, 10.35, 13.18], [0.0, 10.28, 13.22], [4.1, 1.86, 13.31], [2.05, 7.37, 13.41], [6.14, 7.37, 13.41], [2.05, 1.47, 13.51], [6.14, 1.47, 13.51], [4.1, 7.76, 13.61], [0.0, 4.38, 13.7], [4.1, 4.45, 13.74], [0.0, 7.01, 13.76], [1.79, 3.09, 14.75], [6.41, 3.09, 14.75], [5.75, 5.9, 14.93], [2.44, 5.9, 14.93], [5.96, 0.0, 14.93], [2.23, 0.0, 14.93], [6.41, 8.72, 15.11], [1.79, 8.72, 15.11], [0.0, 4.79, 16.11], [4.1, 7.35, 16.12], [0.0, 7.42, 16.16], [4.1, 4.04, 16.25], [6.14, 10.34, 16.35], [2.05, 10.34, 16.35], [6.14, 4.43, 16.45], [2.05, 4.43, 16.45], [4.1, 9.95, 16.55], [0.0, 1.52, 16.64], [4.1, 1.45, 16.68], [0.0, 10.69, 16.7], [6.41, 2.82, 17.69], [1.79, 2.82, 17.69], [2.44, 0.0, 17.87], [5.75, 0.0, 17.87], [2.23, 5.9, 17.87], [5.96, 5.9, 17.87], [1.79, 8.99, 18.05], [6.41, 8.99, 18.05], [0.0, 1.11, 19.05], [4.1, 10.35, 19.06], [0.0, 10.28, 19.1], [4.1, 1.86, 19.19], [2.05, 7.37, 19.29], [6.14, 7.37, 19.29], [2.05, 1.47, 19.39], [6.14, 1.47, 19.39], [4.1, 7.76, 19.49], [0.0, 4.38, 19.58], [4.1, 4.45, 19.62], [0.0, 7.01, 19.64], [1.79, 3.09, 20.63], [6.41, 3.09, 20.63], [5.75, 5.9, 20.81], [2.44, 5.9, 20.81], [5.96, 0.0, 20.81], [2.23, 0.0, 20.81], [6.41, 8.72, 20.99], [1.79, 8.72, 20.99], [0.0, 4.79, 21.99], [4.1, 7.35, 22.0], [0.0, 7.42, 22.04], [4.1, 4.04, 22.13], [6.14, 10.34, 22.23], [2.05, 10.34, 22.23], [6.14, 4.43, 22.33], [2.05, 4.43, 22.33], [4.1, 9.95, 22.43], [0.02, 1.56, 22.57], [4.16, 1.46, 22.58], [8.19, 10.59, 22.6], [6.44, 2.79, 23.53], [1.72, 2.85, 23.6], [2.48, 0.02, 23.73], [5.74, 0.0, 23.77], [2.07, 5.9, 23.78], [6.04, 5.9, 23.74], [1.87, 9.0, 23.96], [6.25, 9.04, 23.99], [0.03, 1.18, 25.01], [4.14, 10.37, 24.89], [8.19, 10.14, 24.94], [4.12, 2.01, 24.96], [2.04, 7.34, 25.19], [6.14, 7.3, 25.1], [2.08, 1.46, 25.3], [6.21, 1.53, 25.32], [4.1, 7.5, 25.45], [0.34, 4.29, 25.71], [4.24, 4.07, 26.02], [8.13, 7.74, 25.49], [2.02, 3.05, 26.5], [6.21, 3.1, 26.49], [6.26, 6.26, 26.88], [1.53, 6.02, 26.73], [5.78, 0.07, 26.77], [2.49, 11.74, 26.62], [5.96, 8.97, 27.31], [2.1, 8.79, 26.94], [4.36, 7.38, 27.77], [8.14, 7.21, 27.79], [6.26, 10.67, 28.16], [2.02, 10.41, 27.93], [3.75, 10.06, 29.04], [0.05, 10.82, 28.16], [3.23, 3.2, 43.14], [2.4, 4.34, 43.38], [2.78, 5.18, 42.12], [4.27, 5.43, 42.1], [4.65, 6.25, 40.78], [2.42, 4.37, 40.79], [2.78, 5.17, 39.52], [4.28, 5.44, 39.52], [3.15, 3.03, 38.24], [2.41, 4.37, 38.24], [2.78, 5.17, 36.95], [4.28, 5.44, 36.95], [4.64, 6.25, 35.67], [2.41, 4.37, 35.67], [2.78, 5.17, 34.39], [4.28, 5.44, 34.39], [4.64, 6.25, 33.13], [2.41, 4.38, 33.11], [2.78, 5.18, 31.79], [4.27, 5.42, 31.82], [4.71, 6.39, 30.79], [2.4, 4.33, 30.53], [1.74, 11.78, 43.14], [0.91, 1.12, 43.38], [1.29, 1.96, 42.12], [2.78, 2.21, 42.1], [3.16, 3.03, 40.78], [0.93, 1.15, 40.79], [1.29, 1.95, 39.52], [2.79, 2.22, 39.52], [1.66, 11.61, 38.24], [0.92, 1.15, 38.24], [1.29, 1.95, 36.95], [2.79, 2.22, 36.95], [3.15, 3.03, 35.67], [0.92, 1.15, 35.67], [1.29, 1.95, 34.39], [2.79, 2.22, 34.39], [3.16, 3.03, 33.13], [0.93, 1.16, 33.12], [1.3, 1.97, 31.79], [2.78, 2.23, 31.82], [3.23, 3.18, 30.75], [0.91, 1.15, 30.54], [2.49, 7.49, 43.14], [1.66, 8.63, 43.38], [2.04, 9.47, 42.12], [3.53, 9.72, 42.1], [3.9, 10.54, 40.78], [1.67, 8.66, 40.79], [2.04, 9.47, 39.52], [3.53, 9.74, 39.52], [2.41, 7.32, 38.24], [1.67, 8.66, 38.24], [2.04, 9.47, 36.95], [3.53, 9.74, 36.95], [3.9, 10.54, 35.67], [1.67, 8.66, 35.67], [2.04, 9.47, 34.39], [3.53, 9.74, 34.39], [3.9, 10.54, 33.07], [1.67, 8.67, 33.1], [2.07, 9.49, 31.77], [3.54, 9.74, 31.77], [3.95, 10.64, 30.32], [1.64, 8.62, 30.5], [1.0, 4.27, 43.14], [0.17, 5.41, 43.38], [0.55, 6.25, 42.12], [2.04, 6.5, 42.1], [2.41, 7.32, 40.78], [0.18, 5.45, 40.79], [0.55, 6.25, 39.52], [2.04, 6.52, 39.52], [0.92, 4.1, 38.24], [0.18, 5.44, 38.24], [0.55, 6.25, 36.95], [2.04, 6.52, 36.95], [2.41, 7.32, 35.67], [0.18, 5.44, 35.67], [0.55, 6.25, 34.39], [2.04, 6.52, 34.39], [2.41, 7.33, 33.13], [0.17, 5.45, 33.11], [0.54, 6.24, 31.78], [2.03, 6.51, 31.81], [2.48, 7.48, 30.76], [0.15, 5.4, 30.51], [7.7, 1.05, 43.14], [6.87, 2.19, 43.38], [7.25, 3.03, 42.12], [0.55, 3.28, 42.1], [0.92, 4.1, 40.78], [6.88, 2.23, 40.79], [7.25, 3.03, 39.52], [0.55, 3.3, 39.52], [7.62, 0.88, 38.24], [6.88, 2.22, 38.24], [7.25, 3.03, 36.95], [0.55, 3.3, 36.95], [0.92, 4.1, 35.67], [6.88, 2.22, 35.67], [7.25, 3.03, 34.39], [0.55, 3.3, 34.39], [0.92, 4.11, 33.12], [6.88, 2.23, 33.11], [7.25, 3.03, 31.78], [0.54, 3.29, 31.81], [0.99, 4.25, 30.74], [6.87, 2.2, 30.52], [0.26, 8.56, 43.14], [7.62, 9.7, 43.38], [8.0, 10.54, 42.12], [1.29, 10.8, 42.1], [1.67, 11.61, 40.78], [7.63, 9.74, 40.79], [8.0, 10.54, 39.52], [1.3, 10.81, 39.52], [0.18, 8.39, 38.24], [7.63, 9.74, 38.24], [8.0, 10.54, 36.95], [1.3, 10.81, 36.95], [1.66, 11.61, 35.67], [7.63, 9.74, 35.67], [8.0, 10.54, 34.39], [1.3, 10.81, 34.39], [1.68, 11.62, 33.12], [7.63, 9.74, 33.11], [8.01, 10.56, 31.79], [1.3, 10.8, 31.79], [1.76, 11.82, 30.76], [7.6, 9.67, 30.56], [6.96, 5.34, 43.14], [6.13, 6.48, 43.38], [6.51, 7.32, 42.12], [7.99, 7.58, 42.1], [0.18, 8.39, 40.78], [6.14, 6.52, 40.79], [6.51, 7.32, 39.52], [8.0, 7.59, 39.52], [6.88, 5.17, 38.24], [6.14, 6.52, 38.24], [6.51, 7.32, 36.95], [8.0, 7.59, 36.95], [0.18, 8.39, 35.67], [6.14, 6.52, 35.67], [6.51, 7.32, 34.39], [8.0, 7.59, 34.39], [0.18, 8.4, 33.13], [6.13, 6.52, 33.11], [6.5, 7.32, 31.79], [7.99, 7.56, 31.81], [0.24, 8.52, 30.75], [6.11, 6.47, 30.52], [5.47, 2.12, 43.14], [4.64, 3.26, 43.38], [5.02, 4.1, 42.12], [6.51, 4.36, 42.1], [6.88, 5.17, 40.78], [4.65, 3.3, 40.79], [5.02, 4.1, 39.52], [6.51, 4.37, 39.52], [5.39, 1.95, 38.24], [4.65, 3.3, 38.24], [5.02, 4.1, 36.95], [6.51, 4.37, 36.95], [6.88, 5.17, 35.67], [4.65, 3.3, 35.67], [5.02, 4.1, 34.39], [6.51, 4.37, 34.39], [6.88, 5.18, 33.12], [4.65, 3.29, 33.11], [5.02, 4.1, 31.79], [6.5, 4.36, 31.81], [6.94, 5.32, 30.75], [4.64, 3.27, 30.53], [6.21, 9.63, 43.14], [5.38, 10.77, 43.38], [5.76, 11.61, 42.12], [7.25, 0.06, 42.1], [7.62, 0.88, 40.78], [5.39, 10.81, 40.79], [5.76, 11.61, 39.52], [7.26, 0.08, 39.52], [6.13, 9.47, 38.24], [5.39, 10.81, 38.24], [5.76, 11.61, 36.95], [7.26, 0.08, 36.95], [7.62, 0.88, 35.67], [5.39, 10.81, 35.67], [5.76, 11.61, 34.39], [7.26, 0.08, 34.39], [7.63, 0.89, 33.12], [5.4, 10.82, 33.09], [5.77, 11.62, 31.77], [7.26, 0.08, 31.81], [7.71, 1.06, 30.76], [5.45, 10.81, 30.49], [4.72, 6.41, 43.14], [3.89, 7.56, 43.38], [4.27, 8.39, 42.12], [5.76, 8.65, 42.1], [6.14, 9.47, 40.78], [3.9, 7.59, 40.79], [4.27, 8.39, 39.52], [5.77, 8.66, 39.52], [4.64, 6.25, 38.24], [3.9, 7.59, 38.24], [4.27, 8.39, 36.95], [5.77, 8.66, 36.95], [6.13, 9.47, 35.67], [3.9, 7.59, 35.67], [4.27, 8.39, 34.39], [5.77, 8.66, 34.39], [6.13, 9.48, 33.13], [3.9, 7.59, 33.12], [4.26, 8.42, 31.79], [5.75, 8.65, 31.82], [6.2, 9.62, 30.81], [3.88, 7.53, 30.56], [3.98, 10.71, 43.14], [3.15, 11.85, 43.38], [3.53, 0.88, 42.12], [5.02, 1.14, 42.1], [5.39, 1.96, 40.78], [3.16, 0.08, 40.79], [3.53, 0.88, 39.52], [5.02, 1.15, 39.52], [3.9, 10.54, 38.24], [3.16, 0.08, 38.24], [3.53, 0.88, 36.95], [5.02, 1.15, 36.95], [5.39, 1.95, 35.67], [3.16, 0.08, 35.67], [3.53, 0.88, 34.39], [5.02, 1.15, 34.39], [5.39, 1.95, 33.12], [3.16, 0.08, 33.1], [3.53, 0.88, 31.76], [5.02, 1.14, 31.8], [5.46, 2.12, 30.75], [3.14, 0.1, 30.51]], "largest_force_eV_per_A": 0.19}, "notes_on_the_results": {"warnings": ["PbZrO₃'s bare levels, and so the dipole, are those of its partly filled plane, and may be far from a real surface's. So may the line-up, where the crystals hardly bond.", "The crystals have begun to react or mix, and the values include that. These atoms have lost at least half of their shortest bonds to their own crystal, and are bonded to the other: 1 O of PbZrO₃ (from Zr to B)."]}, "run_times": ["structure search with the learned potential PET-MAD and D3 (382 atoms): 2,002 s on 16 vCPUs (AMD EPYC).", "r²SCAN+rVV10 potentials and edges of a bulk crystal in our DFT code, 2 runs (2 to 40 atoms): 5 to 16 s each on 16 vCPUs (AMD EPYC, Intel Xeon).", "HSE06 band edges of a bulk crystal in our DFT code (40 atoms): 50 s on 60 vCPUs (AMD EPYC).", "HSE06 band edges of a bulk crystal in our DFT code (2 atoms): 6 s on 16 vCPUs (AMD EPYC).", "r²SCAN+rVV10 relaxation of a slab in our DFT code, 5 runs (140 to 382 atoms): 142 to 2,902 s each on 16 vCPUs (AMD EPYC).", "r²SCAN+rVV10 single point of a slab in our DFT code, 5 runs (140 to 382 atoms): 135 to 645 s each on 16 vCPUs (AMD EPYC, Intel Xeon)."]}